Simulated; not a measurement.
{"formula": "La6Mg2CO", "space_group": "Fm-3m", "property": "Bader charges", "method": {"name": "r²SCAN, with Bader's analysis of the density", "program": "our DFT code", "known_error": "In our tests on over 100 crystals, our DFT code's and VASP's mean charges of an element differed by 0.01 e in the median, and by about 0.3 e at most, in perchlorates, where our DFT code's match a calculation with all the electrons."}, "notes": ["A Bader charge is not an oxidation state: in a salt it's usually smaller, and in an alloy it also counts how the atoms share the space.", "Our own script averages the atoms' charges, and gives any maximum of the density on a bond between two like atoms of a non-metal or metalloid to those atoms.", "Electrons between the atoms, as in an electride, count as an atom's unless the density has a maximum there."], "values": {"mean_charges_e": {"La": 0.92, "Mg": -0.97, "C": -2.1, "O": -1.48}, "mean_basin_volumes_Å3": {"La": 29.9, "Mg": 36.3, "C": 18.1, "O": 14.0}}, "structure": {"cell": {"a": 10.433}, "sites": [["La", "24e", 0.2483, 0, 0], ["Mg", "8c", 0.25, 0.25, 0.25], ["C", "4a", 0, 0, 0], ["O", "4b", 0.5, 0.5, 0.5]], "relaxed_in": "r²SCAN", "starting_structure": "a guess, made by putting other elements into another crystal's structure, and relaxing or resizing it with learned potentials"}, "ground_state": {"method": "r²SCAN", "program": "our DFT code", "energy_above_hull_meV_per_atom": 0, "magnetic_order": "none"}, "run_times": {"this_property": ["Our DFT code, r²SCAN single point with Bader charges (10 atoms, 7×7×7 k-mesh): 19 s on 4 vCPUs (AMD EPYC)."]}}